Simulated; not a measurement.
{"formula": "Ba2Sc3Sn4", "space_group": "P2_1/c", "property": "magnetic ground state among collinear orders", "method": {"name": "r²SCAN", "program": "dft", "known_error": "On metals with no moment on V to Ni or in an f shell in our tests, it told rightly whether a magnet has a net moment or is an antiferromagnet in 4 of 7, gave moments to 7 of 18 that have no magnetic order, and made weak magnets' moments several times too large. Its competing phases and elements may have used any of our builds. Put on one zero, their energies agreed within 0.13 meV per atom in nine of ten, but about one magnetic run in fifty ended in another state."}, "notes": ["The moments are spins alone, and a site's is that within a sphere whose radius is about 0.4 of its atom's shortest bond.", "A label such as Sc1 counts that element's sites, in the structure's order.", "The values with spin–orbit coupling rest on a further run, with no atom moved and the spins started along c. All the others leave it out.", "r²SCAN can give a metal moments that are too large, or that the real one lacks, and can choose the wrong order."], "caution": "Some of these results are doubtful; see the notes after them.", "structure": {"cell": {"a": 8.318, "b": 8.363, "c": 8.042, "beta": 107.85}, "sites": [["Ba", "4e", 0.3175, 0.1674, 0.4426], ["Sc", "2a", 0, 0, 0], ["Sc", "4e", 0.242, 0.6639, 0.2475], ["Sn", "4e", -0.0044, 0.1309, 0.6364], ["Sn", "4e", 0.4026, 0.5493, 0.6193]], "relaxed_in": "r²SCAN", "starting_structure": "a guess, made by putting other elements into a known structure and scaling its cell"}, "values": {"magnetic_order": "ferromagnetic", "kind_of_order_is_decided_in_this_method": false, "net_moment_μB_per_formula_unit": 0.9, "magnetisation_T": 0.039, "site_moments_μB": {"Sc1": 0.26, "Sc2": 0.13}, "spin_polarisation_at_fermi_level_percent": -5, "with_spin_orbit": {"sizes_of_spin_moments_μB": {"Sc": {"from": 0.13, "to": 0.27}}, "net_spin_moment_μB_per_formula_unit": 0.92}, "without_it_on_the_same_k_points": {"sizes_of_spin_moments_μB": {"Sc": {"from": 0.13, "to": 0.27}}, "net_spin_moment_μB_per_formula_unit": 0.92}, "list_of_orders": [{"order": "spins opposed in none of the Sc1–Sc1 pairs at 5.80 Å and all at 8.32 Å", "energy_meV_per_magnetic_atom": 0.0}, {"order": "parallel spins", "energy_meV_per_magnetic_atom": 0}, {"order": "spins opposed in 1/4 of the Sc1–Sc1 pairs at 5.80 Å and none at 8.32 Å", "energy_meV_per_magnetic_atom": 8.6}, {"order": "spins opposed in half of the Sc1–Sc1 pairs at 5.80 Å and all at 8.32 Å", "energy_meV_per_magnetic_atom": 12.7}, {"order": "spins opposed in all of the Sc1–Sc1 pairs at 5.80 Å and all at 8.32 Å", "energy_meV_per_magnetic_atom": 27}]}, "ground_state": {"method": "r²SCAN", "program": "dft", "energy_above_hull_meV_per_atom": 76}, "notes_on_the_results": {"notes": ["By their coarse meshes of k-points, the list's energies can be several meV off.", "The polarisation is averaged over about 0.1 eV, and is negative since it favours the minority spin.", "The magnetic order is undecided, since the lowest states are too close to rank with confidence. One of them has opposed spins and no net moment, and the values are for another.", "This is the lowest state found from eight collinear starts. The list's distances and energies, per magnetic atom, are from rougher runs with fewer k-points, on the structure relaxed from parallel spins. With the full k-points, and relaxed only where that promised a gain, the best other state lies 0.6 meV per magnetic atom higher. Most of the moment lies outside the spheres of the atoms that count as magnetic, so these energies aren't couplings between those atoms' spins. The list leaves out further states, from +17.6 up. The atoms that count as magnetic here are 1/3 of the Sc.", "It isn't a half-metal: the minority spin has a gap of 0.14 eV, but the Fermi level lies 0.11 eV above it."]}}